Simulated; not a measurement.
{"material": "amorphous Sr₄₉Si₃₅La₁₀Y₆ oxynitride with 28% N", "family": "silicate, aluminate and oxynitride glasses", "design": {"Al": 0, "Mg": 0, "Sr": 49, "La": 10, "Y": 6, "Sc": 0, "Ta": 0, "Ti": 0, "nitrogen": 28}, "nominal_atomic_percent": {"Sr": 21.73, "Si": 15.53, "La": 4.44, "Y": 2.66, "O": 40.06, "N": 15.58}, "method": "One small cell of this glass, which a learned potential quenched from the melt. r²SCAN in the DFT code relaxed the atoms without spin, in a cell whose volume the potential had set, and HSE06 was run on the result. A gap lies between a cell's highest filled and lowest empty levels at Γ, so tail and defect states count. The formation energy is from the elements' crystals and O₂ and N₂ molecules, with no correction. The quench is many orders of magnitude faster than any real melt's, and the glass has no hydrogen or pores, so a deposited film may be denser or lighter. This composition may crystallise, unmix or lose nitrogen when it is really melted.", "check_against_measurements": "None of these values has been checked against measurements.", "atoms_in_the_cell": {"La": 3, "N": 12, "O": 32, "Si": 12, "Sr": 17, "Y": 3}, "shows_crystalline_order": false, "formation_energy_ev_per_atom": -2.675, "r2scan_gap_ev": 2.656, "hse06_gap_ev": 3.484, "relaxation": {"converged": true, "steps": 8, "energy_change_ev": -0.146, "largest_force_left_ev_per_angstrom": 0.024}, "structure_from_the_learned_potential": {"cubic_cell_side_angstrom": 10.763, "positions_angstrom": {"La": [[3.619, 3.813, 3.871], [1.257, 4.931, 10.31], [7.8, 9.44, 10.626]], "N": [[5.783, 3.092, 4.9], [9.426, 4.831, 10.47], [3.348, 1.107, 8.285], [10.25, 4.72, 4.119], [10.593, 10.107, 3.376], [7.916, 9.944, 2.394], [2.072, 4.511, 8.369], [4.908, 9.888, 9.533], [5.944, 0.49, 4.116], [3.462, 7.375, 9.823], [7.608, 5.3, 5.058], [0.169, 6.284, 1.776]], "O": [[5.209, 4.667, 2.085], [2.045, 5.789, 3.847], [0.569, 2.372, 10.259], [5.574, 8.76, 3.613], [2.325, 2.885, 5.593], [6.354, 4.24, 7.362], [8.165, 5.904, 1.955], [6.775, 2.927, 0.88], [10.671, 1.307, 6.991], [2.639, 0.026, 0.085], [9.497, 1.649, 2.201], [9.072, 7.502, 0.139], [6.094, 7.452, 8.882], [9.826, 6.978, 5.692], [5.744, 8.05, 0.608], [8.265, 1.312, 9.477], [2.718, 7.377, 7.102], [2.414, 9.109, 2.689], [4.073, 2.36, 1.471], [6.362, 1.059, 6.752], [7.8, 9.236, 5.021], [4.891, 5.539, 5.34], [2.086, 0.925, 3.167], [1.893, 9.87, 5.142], [9.728, 4.685, 6.827], [4.886, 4.049, 10.251], [2.114, 9.466, 8.737], [0.859, 7.216, 9.114], [8.833, 9.217, 8.337], [9.964, 10.317, 0.7], [8.246, 1.893, 5.036], [1.391, 3.809, 2.271]], "Si": [[6.62, 1.605, 5.192], [9.456, 10.736, 2.247], [5.203, 3.447, 0.973], [3.312, 10.553, 9.321], [0.714, 5.188, 3.005], [2.325, 7.803, 8.631], [6.217, 4.545, 5.745], [1.524, 10.174, 3.57], [9.451, 6.056, 0.903], [9.276, 5.401, 5.403], [4.962, 8.194, 9.901], [6.852, 9.846, 3.806]], "Sr": [[1.135, 8.532, 0.689], [0.075, 2.168, 4.475], [9.315, 7.78, 3.413], [1.269, 5.523, 6.275], [7.843, 3.518, 3.159], [6.719, 5.723, 10.647], [3.304, 7.818, 4.689], [9.354, 6.776, 8.386], [10.084, 9.744, 5.977], [10.586, 0.053, 9.112], [6.195, 6.533, 3.259], [4.368, 5.517, 8.112], [8.571, 2.632, 7.338], [5.666, 1.944, 8.953], [3.723, 0.757, 5.743], [4.544, 10.274, 1.836], [6.681, 9.385, 7.235]], "Y": [[1.922, 1.833, 1.165], [1.698, 2.474, 7.754], [9.106, 2.604, 0.158]]}}, "structure_relaxed_by_dft": {"cubic_cell_side_angstrom": 10.763, "positions_angstrom": {"La": [[3.632, 3.793, 3.868], [1.296, 4.958, 10.286], [7.791, 9.405, 10.631]], "N": [[5.787, 3.096, 4.909], [9.42, 4.835, 10.485], [3.358, 1.165, 8.318], [10.263, 4.73, 4.125], [10.581, 10.079, 3.408], [7.892, 9.957, 2.403], [2.093, 4.5, 8.362], [4.899, 9.894, 9.572], [5.903, 0.447, 4.172], [3.428, 7.39, 9.828], [7.614, 5.304, 5.061], [0.156, 6.308, 1.782]], "O": [[5.228, 4.66, 2.074], [2.053, 5.789, 3.844], [0.561, 2.37, 10.213], [5.583, 8.732, 3.603], [2.304, 2.876, 5.587], [6.346, 4.243, 7.365], [8.156, 5.919, 1.973], [6.787, 2.918, 0.867], [10.67, 1.25, 6.992], [2.605, 0.029, 0.081], [9.53, 1.626, 2.203], [9.031, 7.472, 0.118], [6.076, 7.484, 8.904], [9.842, 6.972, 5.71], [5.726, 8.038, 0.628], [8.303, 1.354, 9.465], [2.765, 7.387, 7.086], [2.415, 9.103, 2.685], [4.096, 2.358, 1.456], [6.41, 1.093, 6.759], [7.802, 9.221, 5.03], [4.889, 5.537, 5.347], [2.051, 0.923, 3.142], [1.922, 9.877, 5.123], [9.73, 4.667, 6.822], [4.907, 4.056, 10.249], [2.147, 9.499, 8.685], [0.845, 7.261, 9.036], [8.823, 9.227, 8.341], [9.965, 10.28, 0.715], [8.243, 1.885, 4.996], [1.396, 3.828, 2.255]], "Si": [[6.619, 1.604, 5.181], [9.456, 10.717, 2.257], [5.226, 3.447, 0.965], [3.322, 10.591, 9.323], [0.717, 5.195, 2.998], [2.326, 7.835, 8.599], [6.222, 4.55, 5.752], [1.52, 10.17, 3.56], [9.437, 6.049, 0.913], [9.283, 5.398, 5.408], [4.937, 8.197, 9.929], [6.838, 9.834, 3.828]], "Sr": [[1.156, 8.494, 0.686], [0.064, 2.168, 4.489], [9.3, 7.762, 3.443], [1.283, 5.5, 6.289], [7.842, 3.528, 3.155], [6.711, 5.731, 10.654], [3.3, 7.806, 4.671], [9.326, 6.748, 8.384], [10.111, 9.705, 6.021], [10.574, 0.075, 9.137], [6.18, 6.519, 3.237], [4.353, 5.517, 8.11], [8.598, 2.588, 7.318], [5.683, 2.011, 8.907], [3.704, 0.78, 5.783], [4.528, 10.276, 1.842], [6.678, 9.397, 7.23]], "Y": [[1.917, 1.853, 1.129], [1.674, 2.473, 7.781], [9.107, 2.605, 0.178]]}}, "run_times": ["a learned potential's quench at 7 K/ps in LAMMPS, 4 melts to a run, 4 runs (399 to 401 atoms): 1,867 to 3,711 s each on 4 vCPUs (AMD EPYC).", "a learned potential's quench of 6 small cells in LAMMPS (79 atoms): 177 s on 4 vCPUs (AMD EPYC).", "r²SCAN relaxation, 6 runs (79 to 81 atoms): 59 to 203 s each on 16 vCPUs (Intel Xeon).", "r²SCAN single point, 6 runs (79 to 81 atoms): 9 to 22 s each on 16 vCPUs (Intel Xeon).", "HSE06 single point, 6 runs (79 to 81 atoms): 23 to 62 s each on 16 vCPUs (Intel Xeon)."]}